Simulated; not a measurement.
{"material": "P-4m2 CdZnTe₂(100) [zincblende (110)] on I4/mmm KAgO(101)", "family": "junctions of semiconductors and insulators", "design": {"substrate": "KAgO", "film": "CdZnTe2", "fit": 1}, "method": "One abrupt interface between two stoichiometric slabs in vacuum, at 0 K, with the film strained to the substrate. Indices are on the axes of each space group's standard setting. Each crystal was relaxed beforehand in r²SCAN+rVV10 in VASP. The learned potential PET-MAD ranked its faces and endings, and with D3 chose the arrangement, and but for magnetic metals and some other magnets set the film's thinning and inner displacements and each slab's far face, which DFT holds as they are. r²SCAN+rVV10 in our DFT code (PAW, 480 eV, dipole correction) relaxed up to 6 Å on each side of the interface, and the same atoms of each slab alone, for up to three pairs of endings. The values are those of the pair with the highest work of separation less the cost of its two cuts, which is the potential's less what the bare slabs gain in DFT. Band edges are those of the unstrained bulk crystals in HSE06, plus any spin–orbit shift from r²SCAN in VASP, lined up by the atoms' potentials in each slab's middle, and followed to the interface along any field there.", "check_against_measurements": {"summary": "The valence offsets were compared with published measurements on 103 pairs, whatever face was measured, and the conduction offsets on 40, many of them derived from measured gaps. They were 0.91 and 0.93 eV off (root mean square). Half of the valence offsets were within 0.38 eV, but 19 missed by over 1 eV, and the worst by 3.9 eV. Sorted afterwards, those with a face that is said to be made neutral by a partly filled plane, or with a warning of a field, did no better than predicting no change, and those with a gap of over 6 eV were about 1.2 eV off. The work and the dipole are unchecked. About a fifth of the library was added after this comparison: most of its magnets, ordered alloys and semimetals, every crystal of over 24 atoms, and those with Pr, Nd or a noble gas.", "properties": {"valence offset": {"bar": "missed, with a mean error in a change of 0.92 eV, against a bar of 0.35 and 1.76 for predicting no change", "least_change_taken_as_resolved": "0.95 eV"}, "conduction offset": {"bar": "missed, with a mean error in a change of 0.70 eV, against a bar of 0.35 and 1.42 for predicting no change", "least_change_taken_as_resolved": "0.95 eV"}}}, "known_limit": "Our DFT code often warns that a k-mesh, which is shifted off Γ, lacks the crystal's symmetry. For 107 bulk crystals with that warning, the HSE06 gaps were within 0.1 eV of VASP's. Its effect on the slabs is untested.", "warnings": ["Under this face, CdZnTe₂'s ordered cell has planes with unlike shares of Cd and Zn, where a random alloy's are alike. So its bare levels and the values belong to this ordering and ending, and needn't be the alloy's.", "CdZnTe₂ is a small ordered cell, which stands for a crystal whose mixed atoms are usually disordered. Its gap and band edges may differ from a random one's by a few tenths of an eV.", "Nothing tests how far the two crystals would react in time, or whether this interface could be grown. Other faces, endings or oxygen contents can give very different values."], "caution": "Some of these results are doubtful; see the notes after them.", "substrate": {"formula": "KAgO", "space_group": "I4/mmm", "lattice_lengths_A": [9.773, 9.773, 5.406], "face": "(101)", "cells_in_the_ending": 1, "outer_planes_before_relaxing": "K, O at 1.0 Å, KAg₂ at 1.6 Å, O₂ at 2.4 Å (the cut goes through a plane of K₂, and leaves it partly filled, with K)", "on_the_relaxed_bare_face": "each element's outermost atom lies at a depth of 0.0 Å for K, 0.9 Å for O and 1.5 Å for Ag", "hse06_gap_eV": 2.96, "r2scan_rvv10_gap_without_spin_orbit_coupling_eV": 1.88, "spin_orbit_coupling_included": true, "bare_ionisation_energy_eV": 3.68, "bare_electron_affinity_eV": 0.72}, "film": {"formula": "CdZnTe2", "space_group": "P-4m2", "lattice_lengths_A": [4.431, 4.431, 6.381], "face": "(100)", "cells_in_the_ending": 1, "outer_planes_before_relaxing": "ZnTe, CdTe at 2.2 Å", "on_the_relaxed_bare_face": "each element's outermost atom lies at a depth of 0.0 Å for Te, 0.8 Å for Zn and 2.4 Å for Cd", "note": "The lattice lengths are the unstrained crystal's, and the bare levels the strained film's.", "hse06_gap_eV": 1.53, "r2scan_rvv10_gap_without_spin_orbit_coupling_eV": 1.36, "spin_orbit_coupling_included": true, "bare_ionisation_energy_eV": 5.4, "bare_electron_affinity_eV": 3.87}, "fit": "4 cells of CdZnTe₂(100) on 2 of KAgO(101), with [011] along [1-1-1], in 109.1 Å² and 176 atoms; the film is strained by +1.2% and −4.6% in the plane and +1.7% along its normal", "values": {"valence_offset_eV": -0.12, "conduction_offset_eV": -1.55, "work_of_separation_J_per_m2": 0.49, "shortest_distance_across_A": 1.89, "interface_dipole_eV": 1.6, "alignment": "between types I and II, as the two valence edges are nearly level"}, "standard_errors": {}, "definitions": {"valence_offset_eV": "The film's valence edge less the substrate's.", "conduction_offset_eV": "The film's conduction edge less the substrate's.", "work_of_separation_J_per_m2": "The energy to part the interface into two relaxed slabs, with the film still strained.", "shortest_distance_across_A": "The shortest distance between an atom of the substrate and one of the film.", "interface_dipole_eV": "How far joining raises the film's levels against the substrate's, from where a common vacuum level puts them."}, "search": ["the learned potential PET-MAD, with D3's dispersion, relaxed 32 placings of 2 pairs of endings, and has a work of separation of 0.58 J/m² for this one", "KAgO ends, before relaxing and in one cell of its face, in K, O at 1.0 Å, KAg₂ at 1.6 Å, O₂ at 2.4 Å (the cut goes through a plane of K₂, and leaves it partly filled, with K)", "CdZnTe₂ ends, before relaxing and in one cell of its face, in ZnTe, CdTe at 2.2 Å", "CdZnTe₂'s indices are on its ordered cell's axes, and its (100) is the (110) face of its parent zincblende"], "other_endings": ["in the same DFT with CdZnTe₂ ending in CdTe, ZnTe at 2.2 Å, which ranks 0.03 J/m² behind: valence offset −0.07 eV, conduction offset −1.50 eV, dipole +1.54 eV and work of separation 0.46 J/m², with a bare ionisation energy of 5.29 eV for CdZnTe₂ and Cd–O nearest across (its joined cell's furthest atom, of K, moved 3.21 Å; less sure, for a rearranged joined cell)"], "bonding": "shortest distance across 1.89 Å (Zn–O, the film's atom first); contacts within 1.17 times their covalent radii and 0.7 Å of both atoms' shortest: Zn–O 0.9 per nm² at 1.89 Å, Te–Ag 1.8 per nm² at 3.19–3.29 Å, Zn–K 1.8 per nm² at 3.44–3.76 Å, Te–K 6.4 per nm² at 3.47–3.84 Å", "structure": {"cell_A": [[7.42, 0.0, 0.0], [1.969, 14.709, 0.0], [0.0, 0.0, 56.0]], "symbols": "K O K Ag Ag O O Ag Ag K O K K O K Ag Ag O O Ag Ag K O K K O K Ag Ag O O Ag Ag K O K K O K Ag Ag O O Ag Ag K O K K O K Ag Ag O O Ag Ag K O K K O K Ag Ag O O Ag Ag K O K K O K Ag Ag O O Ag Ag K O K K O K Ag Ag O O Ag Ag K O K Cd Te Zn Te Cd Te Zn Te Cd Te Zn Te Cd Te Zn Te Cd Te Zn Te Cd Te Zn Te Cd Te Zn Te Cd Te Zn Te Cd Te Zn Te Cd Te Zn Te Cd Te Zn Te Cd Te Zn Te Cd Te Zn Te Cd Te Zn Te Cd Te Zn Te Cd Te Zn Te Cd Te Zn Te Cd Te Zn Te Cd Te Zn Te Cd Te Zn Te", "substrate_atoms": 96, "positions_from_the_learned_potential_A": [[4.74, 2.21, 7.57], [5.08, 4.41, 8.53], [1.49, 1.38, 9.17], [6.96, 4.11, 9.23], [5.0, 6.35, 9.1], [1.42, 3.82, 9.97], [4.0, 0.96, 9.73], [5.9, 0.68, 10.52], [1.42, 5.77, 10.6], [3.86, 3.48, 10.72], [0.37, 0.36, 11.26], [2.87, 0.2, 12.22], [0.55, 2.82, 12.28], [3.02, 2.64, 13.2], [7.97, 6.97, 13.75], [4.92, 2.37, 13.89], [3.0, 4.57, 13.89], [6.83, 2.13, 14.6], [3.02, 6.49, 14.6], [4.92, 6.25, 15.31], [6.85, 4.05, 15.31], [1.88, 1.64, 15.45], [6.83, 5.98, 16.0], [1.88, 5.8, 16.97], [6.0, 1.09, 16.97], [1.05, 0.92, 17.93], [6.0, 5.25, 18.48], [2.95, 0.64, 18.62], [1.03, 2.84, 18.62], [4.86, 0.41, 19.33], [1.05, 4.76, 19.33], [2.95, 4.53, 20.04], [4.88, 2.33, 20.04], [8.31, 7.27, 20.18], [4.84, 4.24, 20.76], [7.31, 4.09, 21.7], [5.0, 6.68, 21.71], [7.44, 6.59, 22.7], [3.98, 3.35, 23.35], [1.91, 6.2, 23.38], [6.5, 1.11, 23.31], [3.8, 5.81, 24.12], [6.49, 3.04, 23.94], [0.74, 2.72, 25.07], [2.79, 0.64, 24.96], [6.32, 5.46, 24.86], [2.59, 2.48, 26.0], [2.89, 5.03, 26.46], [5.73, 9.56, 7.57], [6.07, 11.76, 8.53], [2.48, 8.73, 9.17], [7.94, 11.47, 9.23], [5.99, 13.7, 9.1], [2.4, 11.17, 9.97], [4.99, 8.32, 9.73], [6.88, 8.04, 10.52], [2.4, 13.12, 10.6], [4.85, 10.83, 10.72], [1.35, 7.72, 11.26], [3.85, 7.55, 12.22], [1.53, 10.18, 12.28], [4.0, 9.99, 13.2], [8.95, 14.33, 13.75], [5.91, 9.72, 13.89], [3.98, 11.92, 13.89], [7.81, 9.48, 14.6], [4.0, 13.84, 14.6], [5.91, 13.6, 15.31], [7.83, 11.4, 15.31], [2.86, 9.0, 15.45], [7.81, 13.33, 16.0], [2.86, 13.16, 16.97], [6.98, 8.44, 16.97], [2.03, 8.27, 17.93], [6.98, 12.6, 18.48], [3.94, 8.0, 18.62], [2.01, 10.2, 18.62], [5.84, 7.76, 19.33], [2.03, 12.12, 19.33], [3.94, 11.88, 20.04], [5.86, 9.68, 20.04], [9.3, 14.63, 20.18], [5.86, 11.62, 20.68], [8.32, 11.43, 21.74], [6.05, 14.1, 21.66], [8.49, 13.87, 22.68], [5.05, 11.08, 23.16], [3.01, 13.7, 23.34], [7.37, 8.51, 23.45], [4.96, 13.59, 23.93], [7.4, 10.44, 24.2], [1.97, 10.14, 24.66], [3.92, 7.8, 24.58], [7.34, 13.03, 24.93], [3.94, 9.75, 24.97], [5.97, 9.95, 26.38], [7.1, 1.87, 47.7], [2.1, 2.92, 48.43], [3.03, 2.26, 46.08], [5.45, 3.26, 46.0], [6.73, 2.16, 43.78], [1.94, 3.04, 43.77], [3.05, 2.19, 41.52], [5.45, 3.22, 41.52], [6.73, 2.16, 39.27], [1.94, 3.04, 39.27], [3.05, 2.19, 37.02], [5.45, 3.22, 37.02], [6.73, 2.16, 34.77], [1.94, 3.04, 34.77], [3.06, 2.24, 32.48], [5.51, 3.21, 32.46], [6.77, 2.27, 30.11], [2.06, 2.94, 30.07], [3.18, 1.98, 27.73], [5.67, 3.16, 27.69], [6.72, 12.9, 47.7], [9.14, 13.95, 48.43], [2.65, 13.29, 46.08], [5.07, 14.3, 46.0], [6.35, 13.19, 43.78], [8.98, 14.08, 43.77], [2.68, 13.22, 41.52], [5.08, 14.25, 41.52], [6.35, 13.19, 39.27], [8.98, 14.08, 39.27], [2.68, 13.22, 37.02], [5.08, 14.25, 37.02], [6.35, 13.19, 34.77], [8.98, 14.08, 34.77], [2.71, 13.25, 32.57], [5.1, 14.29, 32.52], [6.36, 13.3, 30.23], [9.0, 14.14, 30.36], [3.09, 12.94, 28.66], [5.26, 13.98, 27.78], [4.38, 9.23, 47.7], [6.8, 10.28, 48.43], [7.73, 9.61, 46.08], [2.73, 10.62, 46.0], [4.01, 9.51, 43.78], [6.63, 10.4, 43.77], [7.75, 9.55, 41.52], [2.73, 10.58, 41.52], [4.01, 9.51, 39.27], [6.63, 10.4, 39.27], [7.75, 9.55, 37.02], [2.73, 10.58, 37.02], [4.01, 9.51, 34.77], [6.63, 10.4, 34.77], [7.78, 9.51, 32.61], [2.74, 10.59, 32.52], [3.92, 9.52, 30.21], [6.55, 10.46, 30.46], [8.19, 9.32, 28.88], [2.76, 10.51, 27.83], [2.03, 5.55, 47.7], [4.45, 6.6, 48.43], [5.38, 5.93, 46.08], [7.8, 6.94, 46.0], [1.66, 5.84, 43.78], [4.29, 6.72, 43.77], [5.4, 5.87, 41.52], [7.8, 6.9, 41.52], [1.66, 5.84, 39.27], [4.29, 6.72, 39.27], [5.4, 5.87, 37.02], [7.8, 6.9, 37.02], [1.66, 5.84, 34.77], [4.29, 6.72, 34.77], [5.42, 5.84, 32.58], [7.83, 6.87, 32.47], [1.6, 5.69, 30.21], [4.22, 6.71, 30.35], [5.78, 5.51, 28.69], [7.8, 6.95, 27.87]], "relaxed_positions_A": [[4.74, 2.21, 7.57], [5.08, 4.41, 8.53], [1.49, 1.38, 9.17], [6.96, 4.11, 9.23], [5.0, 6.35, 9.1], [1.42, 3.82, 9.97], [4.0, 0.96, 9.73], [5.9, 0.68, 10.52], [1.42, 5.77, 10.6], [3.86, 3.48, 10.72], [0.37, 0.36, 11.26], [2.87, 0.2, 12.22], [0.55, 2.82, 12.28], [3.02, 2.64, 13.2], [7.97, 6.97, 13.75], [4.92, 2.37, 13.89], [3.0, 4.57, 13.89], [6.83, 2.13, 14.6], [3.02, 6.49, 14.6], [4.92, 6.25, 15.31], [6.85, 4.05, 15.31], [1.88, 1.64, 15.45], [6.83, 5.98, 16.0], [1.88, 5.8, 16.97], [6.0, 1.09, 16.97], [1.05, 0.92, 17.93], [6.0, 5.25, 18.48], [2.95, 0.64, 18.62], [1.03, 2.84, 18.62], [4.86, 0.41, 19.33], [1.05, 4.76, 19.33], [2.95, 4.53, 20.04], [4.88, 2.33, 20.04], [8.31, 7.27, 20.18], [4.84, 4.24, 20.77], [7.32, 4.07, 21.67], [4.98, 6.7, 21.69], [7.43, 6.58, 22.68], [3.97, 3.36, 23.29], [1.9, 6.2, 23.36], [6.5, 1.13, 23.32], [3.79, 5.83, 24.1], [6.49, 3.06, 23.96], [0.75, 2.71, 25.06], [2.79, 0.66, 24.94], [6.31, 5.48, 24.8], [2.6, 2.49, 26.02], [2.87, 5.03, 26.38], [5.73, 9.56, 7.57], [6.07, 11.76, 8.53], [2.48, 8.73, 9.17], [7.94, 11.47, 9.23], [5.99, 13.7, 9.1], [2.4, 11.17, 9.97], [4.99, 8.32, 9.73], [6.88, 8.04, 10.52], [2.4, 13.12, 10.6], [4.85, 10.83, 10.72], [1.35, 7.72, 11.26], [3.85, 7.55, 12.22], [1.53, 10.18, 12.28], [4.0, 9.99, 13.2], [8.95, 14.33, 13.75], [5.91, 9.72, 13.89], [3.98, 11.92, 13.89], [7.81, 9.48, 14.6], [4.0, 13.84, 14.6], [5.91, 13.6, 15.31], [7.83, 11.4, 15.31], [2.86, 9.0, 15.45], [7.81, 13.33, 16.0], [2.86, 13.16, 16.97], [6.98, 8.44, 16.97], [2.03, 8.27, 17.93], [6.98, 12.6, 18.48], [3.94, 8.0, 18.62], [2.01, 10.2, 18.62], [5.84, 7.76, 19.33], [2.03, 12.12, 19.33], [3.94, 11.88, 20.04], [5.86, 9.68, 20.04], [9.3, 14.63, 20.18], [5.86, 11.62, 20.69], [8.32, 11.43, 21.71], [6.04, 14.1, 21.64], [8.5, 13.89, 22.67], [5.03, 11.08, 23.16], [3.02, 13.72, 23.33], [7.39, 8.51, 23.42], [4.97, 13.61, 23.94], [7.41, 10.44, 24.17], [1.98, 10.12, 24.63], [3.88, 7.82, 24.61], [7.36, 13.04, 24.88], [3.94, 9.77, 25.03], [6.03, 9.94, 26.32], [7.1, 1.86, 47.73], [2.11, 2.91, 48.46], [3.04, 2.24, 46.11], [5.46, 3.25, 46.03], [6.74, 2.15, 43.8], [1.94, 3.03, 43.8], [3.06, 2.18, 41.55], [5.46, 3.21, 41.55], [6.74, 2.15, 39.3], [1.94, 3.03, 39.3], [3.06, 2.18, 37.05], [5.46, 3.21, 37.05], [6.74, 2.15, 34.8], [1.94, 3.03, 34.8], [3.05, 2.23, 32.48], [5.51, 3.19, 32.49], [6.77, 2.25, 30.12], [2.06, 2.93, 30.1], [3.18, 1.96, 27.73], [5.66, 3.15, 27.71], [6.73, 12.89, 47.73], [9.15, 13.94, 48.46], [2.66, 13.28, 46.11], [5.08, 14.28, 46.03], [6.36, 13.18, 43.8], [8.98, 14.06, 43.8], [2.68, 13.21, 41.55], [5.08, 14.24, 41.55], [6.36, 13.18, 39.3], [8.98, 14.06, 39.3], [2.68, 13.21, 37.05], [5.08, 14.24, 37.05], [6.36, 13.18, 34.8], [8.98, 14.06, 34.8], [2.7, 13.24, 32.58], [5.1, 14.27, 32.54], [6.32, 13.27, 30.22], [8.97, 14.13, 30.38], [3.07, 12.9, 28.68], [5.22, 13.98, 27.77], [4.38, 9.22, 47.73], [6.8, 10.26, 48.46], [7.73, 9.6, 46.11], [2.73, 10.61, 46.03], [4.01, 9.5, 43.8], [6.64, 10.39, 43.8], [7.75, 9.53, 41.55], [2.73, 10.56, 41.55], [4.01, 9.5, 39.3], [6.64, 10.39, 39.3], [7.75, 9.53, 37.05], [2.73, 10.56, 37.05], [4.01, 9.5, 34.8], [6.64, 10.39, 34.8], [7.78, 9.49, 32.62], [2.74, 10.57, 32.54], [3.91, 9.53, 30.19], [6.54, 10.44, 30.48], [8.2, 9.3, 28.91], [2.75, 10.48, 27.81], [2.03, 5.54, 47.73], [4.45, 6.59, 48.46], [5.38, 5.92, 46.11], [7.8, 6.93, 46.03], [1.66, 5.82, 43.8], [4.29, 6.71, 43.8], [5.4, 5.86, 41.55], [7.8, 6.89, 41.55], [1.66, 5.82, 39.3], [4.29, 6.71, 39.3], [5.4, 5.86, 37.05], [7.8, 6.89, 37.05], [1.66, 5.82, 34.8], [4.29, 6.71, 34.8], [5.42, 5.83, 32.59], [7.84, 6.84, 32.49], [1.61, 5.69, 30.2], [4.22, 6.72, 30.39], [5.78, 5.5, 28.72], [7.81, 6.92, 27.91]], "largest_force_eV_per_A": 0.014}, "notes_on_the_results": {"warnings": ["KAgO's bare levels, and so the dipole, are those of its partly filled plane, and may be far from a real surface's. So may the line-up, where the crystals hardly bond.", "The joined cell has rearranged, moving an atom of K in KAgO by 3.1 Å, and another search could end elsewhere."]}, "run_times": ["structure search with the learned potential PET-MAD and D3 (176 atoms): 248 s on 16 vCPUs (Intel Xeon).", "r²SCAN+rVV10 potentials and edges of a bulk crystal in our DFT code, 2 runs (4 to 12 atoms): 5 to 13 s each on 16 vCPUs (AMD EPYC).", "HSE06 band edges of a bulk crystal in our DFT code, 2 runs (4 to 12 atoms): 8 to 20 s each on 16 vCPUs (AMD EPYC).", "r²SCAN+rVV10 relaxation of a slab in our DFT code, 5 runs (80 to 176 atoms): 103 to 1,213 s each on 16 vCPUs (Intel Xeon).", "r²SCAN+rVV10 single point of a slab in our DFT code, 5 runs (80 to 176 atoms): 109 to 601 s each on 16 vCPUs (Intel Xeon)."]}